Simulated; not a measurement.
{"series": "Clusters of 4 atoms on θ-TaN(0001), with a full layer of NH in the places of the next N", "what_changes": "the metal", "about": "These values are gathered from the members' own records, and the series may have further members that aren't given here. A pair of members is compared in the methods that have both. The methods disagree on it if two put it in opposite orders, each by more than any stated margin, and it's otherwise too close to tell if one is within that margin. Signs are counted likewise. A percentage is null where the mean size is within the margin. Agreement between methods doesn't show that they're right.", "quantities": [{"quantity": "heaped less flat, for the whole cluster (positive if flat is lower), in eV", "methods_and_checks": ["Slab DFT in our DFT code, on the lowest flat and heaped clusters that a search with learned potentials and DFT found. Each semilocal method relaxed those, and any hybrid's or VASP's values are single points. A positive binding is a gain. One that breaks or much stretches a bond of the slab counts as reacted, and is used only where no other was found, or where most clusters react. A cluster is heaped if an atom sits on top of others, or stands over 1.2 Å above one and clearly further from the slab, so an upright one counts. Any other is called flat, and can be tilted, puckered or even three-dimensional. Either may be a saddle. This method missed our own marks against measurements. In r²SCAN+rVV10, dimers' binding on metals had a median error of 47% (0.09 eV; always guessing the measured median gives 34%), too strong in 6 of 14, with the right sign in 10 of 11 changes over 0.1 eV. Lone atoms' binding, nearly all on metals, had a median error of 26% (0.53 eV; always guessing the measured median gives 15%), too strong in 21 of 26, with the right sign in 48 of 62 changes over 0.1 eV. Whether the flat cluster of six is the lower gave the observed wetting in 50 of 59 pairs, and wrongly said 'wets' in 9 and 'does not wet' in 0, while guessing that metals alone are wetted gets 50. No nitride, silica or passivated face was among these. The search can miss a form's lowest cluster, and the slab, its mesh or a sheet's cell can be too small. A search of twice the effort from another seed, on 25 random pairs whose surface mostly stays intact, ended over 0.1 eV lower for 8 of 129 structures and as much higher for 1 (by at most 1.2 eV, or 11% of that one's binding against free atoms). It found 6 forms that the first hadn't, and missed 3. With a denser mesh (and a metal one layer thicker) or a wider sheet, the binding per atom of 12 clusters of four against free atoms moved by at most 0.09 eV (2%). Heaped less flat moved by at most 0.11 eV (10% of its mean size), but for one case whose new search missed the lowest heap, by 2.0 eV."], "members": [{"member": "Ag", "note": "In r²SCAN+rVV10 its lone adatom is another, from a wider search. Its own record lists doubts.", "PBEsol": -0.36, "RPBE": -0.06}, {"member": "Al", "note": "A reacted structure lies 2.2 eV lower in PBEsol. Its own record lists doubts.", "PBEsol": -0.7, "r²SCAN+rVV10": -0.91, "RPBE": -1.15}, {"member": "Au", "note": "In r²SCAN+rVV10 its lone adatom is another, from a wider search. Its own record lists doubts.", "PBEsol": -0.52, "r²SCAN+rVV10": -0.49, "RPBE": -0.18}, {"member": "Bi", "note": "Its own record lists doubts.", "PBEsol": -1.62, "r²SCAN+rVV10": -1.35, "RPBE": -1.59}, {"member": "Co", "note": "A reacted structure lies 1.8 eV lower in PBEsol. Its own record lists doubts.", "PBEsol": -0.02, "r²SCAN+rVV10": -0.4}, {"member": "Cu", "note": "A reacted structure lies 0.7 eV lower in PBEsol. Its own record lists doubts.", "PBEsol": -1.63, "r²SCAN+rVV10": -1.67, "RPBE": -1.76}, {"member": "In", "note": "Its own record lists doubts.", "PBEsol": -0.01, "r²SCAN+rVV10": -0.01}, {"member": "Mg", "note": "A reacted structure lies 1.5 eV lower in PBEsol. Its own record lists doubts.", "PBEsol": -0.12, "r²SCAN+rVV10": 0.04}, {"member": "Mn", "note": "A reacted structure lies 3.5 eV lower in PBEsol. In r²SCAN+rVV10 a structure is from another search. Its own record lists doubts.", "PBEsol": -0.49, "r²SCAN+rVV10": 1.17, "RPBE": -0.72}, {"member": "Mo", "note": "A reacted structure lies 4.9 eV lower in PBEsol. Its own record lists doubts.", "PBEsol": -3.53, "r²SCAN+rVV10": -2.78, "RPBE": -2.83}, {"member": "Nb", "note": "A reacted structure lies 6.7 eV lower in PBEsol. Its own record lists doubts.", "PBEsol": -3.48, "r²SCAN+rVV10": -3.22, "RPBE": -3.23}, {"member": "Ni", "note": "A reacted structure lies 0.9 eV lower in PBEsol. Its own record lists doubts.", "PBEsol": 0.0, "r²SCAN+rVV10": -0.31, "RPBE": -0.61}, {"member": "Sb", "note": "Its own record lists doubts.", "PBEsol": -1.6, "r²SCAN+rVV10": -1.42, "RPBE": -1.58}, {"member": "W", "note": "Its flat form's atoms differ in height by 1.6 Å, so that form isn't a level layer. A reacted structure lies 6.6 eV lower in PBEsol. Its own record lists doubts.", "PBEsol": -3.69, "r²SCAN+rVV10": -3.34}, {"member": "Zn", "note": "Its own record lists doubts.", "PBEsol": -0.64, "r²SCAN+rVV10": -0.82}]}, {"quantity": "binding per atom, against lone adatoms, in eV", "methods_and_checks": ["Slab DFT in our DFT code, on the lowest flat and heaped clusters that a search with learned potentials and DFT found. Each semilocal method relaxed those, and any hybrid's or VASP's values are single points. A positive binding is a gain. One that breaks or much stretches a bond of the slab counts as reacted, and is used only where no other was found, or where most clusters react. A cluster is heaped if an atom sits on top of others, or stands over 1.2 Å above one and clearly further from the slab, so an upright one counts. Any other is called flat, and can be tilted, puckered or even three-dimensional. Either may be a saddle. This method missed our own marks against measurements. In r²SCAN+rVV10, dimers' binding on metals had a median error of 47% (0.09 eV; always guessing the measured median gives 34%), too strong in 6 of 14, with the right sign in 10 of 11 changes over 0.1 eV. Lone atoms' binding, nearly all on metals, had a median error of 26% (0.53 eV; always guessing the measured median gives 15%), too strong in 21 of 26, with the right sign in 48 of 62 changes over 0.1 eV. Whether the flat cluster of six is the lower gave the observed wetting in 50 of 59 pairs, and wrongly said 'wets' in 9 and 'does not wet' in 0, while guessing that metals alone are wetted gets 50. No nitride, silica or passivated face was among these. The search can miss a form's lowest cluster, and the slab, its mesh or a sheet's cell can be too small. A search of twice the effort from another seed, on 25 random pairs whose surface mostly stays intact, ended over 0.1 eV lower for 8 of 129 structures and as much higher for 1 (by at most 1.2 eV, or 11% of that one's binding against free atoms). It found 6 forms that the first hadn't, and missed 3. With a denser mesh (and a metal one layer thicker) or a wider sheet, the binding per atom of 12 clusters of four against free atoms moved by at most 0.09 eV (2%). Heaped less flat moved by at most 0.11 eV (10% of its mean size), but for one case whose new search missed the lowest heap, by 2.0 eV."], "members": [{"member": "Ag", "note": "In r²SCAN+rVV10 its lone adatom is another, from a wider search. Its own record lists doubts.", "PBEsol": 1.09, "r²SCAN+rVV10": 1.02, "RPBE": 0.84}, {"member": "Al", "note": "A reacted structure lies 2.2 eV lower in PBEsol. Its own record lists doubts.", "PBEsol": -0.5, "r²SCAN+rVV10": -0.6, "RPBE": -0.4}, {"member": "Au", "note": "In r²SCAN+rVV10 its lone adatom is another, from a wider search. Its own record lists doubts.", "PBEsol": 0.86, "r²SCAN+rVV10": 0.91, "RPBE": 0.75}, {"member": "Bi", "note": "Its own record lists doubts.", "PBEsol": 1.68, "r²SCAN+rVV10": 1.71, "RPBE": 1.86}, {"member": "Co", "note": "A reacted structure lies 1.8 eV lower in PBEsol. Its own record lists doubts.", "PBEsol": 0.34, "r²SCAN+rVV10": 0.02, "RPBE": 0.45}, {"member": "Cu", "note": "A reacted structure lies 0.7 eV lower in PBEsol. Its own record lists doubts.", "PBEsol": 0.37, "r²SCAN+rVV10": 0.46, "RPBE": 0.64}, {"member": "In", "note": "Its own record lists doubts.", "PBEsol": -0.21, "RPBE": -0.21}, {"member": "Mg", "note": "A reacted structure lies 1.5 eV lower in PBEsol. Its own record lists doubts.", "PBEsol": -0.25, "r²SCAN+rVV10": -0.31, "RPBE": -0.2}, {"member": "Mn", "note": "A reacted structure lies 3.5 eV lower in PBEsol. In r²SCAN+rVV10 a structure is from another search. Its own record lists doubts.", "PBEsol": -0.07, "r²SCAN+rVV10": -0.27, "RPBE": -0.14}, {"member": "Mo", "note": "A reacted structure lies 4.9 eV lower in PBEsol. Its own record lists doubts.", "PBEsol": 0.96, "r²SCAN+rVV10": 0.66, "RPBE": 1.0}, {"member": "Nb", "note": "A reacted structure lies 6.7 eV lower in PBEsol. Its own record lists doubts.", "PBEsol": -0.11, "RPBE": 0.03}, {"member": "Ni", "note": "A reacted structure lies 0.9 eV lower in PBEsol. Its own record lists doubts.", "PBEsol": 0.29, "RPBE": 0.5}, {"member": "Pd", "note": "Its own record lists doubts.", "PBEsol": 1.06, "r²SCAN+rVV10": 1.01, "RPBE": 1.2}, {"member": "Pt", "note": "A reacted structure lies 2.5 eV lower in PBEsol. Its own record lists doubts.", "PBEsol": 1.6, "r²SCAN+rVV10": 1.57, "RPBE": 1.47}, {"member": "Re", "note": "A reacted structure lies 4.3 eV lower in PBEsol. Its own record lists doubts.", "PBEsol": 1.24, "r²SCAN+rVV10": 1.16, "RPBE": 1.43}, {"member": "Rh", "note": "A reacted structure lies 2.1 eV lower in PBEsol. Its own record lists doubts.", "PBEsol": 1.1, "r²SCAN+rVV10": 1.17, "RPBE": 1.66}, {"member": "Ru", "note": "A reacted structure lies 2.7 eV lower in PBEsol. Its own record lists doubts.", "PBEsol": 0.88, "r²SCAN+rVV10": 1.01, "RPBE": 1.23}, {"member": "Sb", "note": "Its own record lists doubts.", "PBEsol": 1.51, "r²SCAN+rVV10": 1.53, "RPBE": 1.96}, {"member": "Sn", "note": "Its own record lists doubts.", "PBEsol": -0.13, "RPBE": 0.29}, {"member": "W", "note": "Its flat form's atoms differ in height by 1.6 Å, so that form isn't a level layer. A reacted structure lies 6.6 eV lower in PBEsol. Its own record lists doubts.", "PBEsol": 1.08, "r²SCAN+rVV10": 0.88, "RPBE": 1.03}, {"member": "Zn", "note": "Its own record lists doubts.", "PBEsol": 0.39, "RPBE": 0.11}]}, {"quantity": "energy per atom over the bulk metal, in eV", "methods_and_checks": ["Slab DFT in our DFT code, on the lowest flat and heaped clusters that a search with learned potentials and DFT found. Each semilocal method relaxed those, and any hybrid's or VASP's values are single points. A positive binding is a gain. One that breaks or much stretches a bond of the slab counts as reacted, and is used only where no other was found, or where most clusters react. A cluster is heaped if an atom sits on top of others, or stands over 1.2 Å above one and clearly further from the slab, so an upright one counts. Any other is called flat, and can be tilted, puckered or even three-dimensional. Either may be a saddle. This method missed our own marks against measurements. In r²SCAN+rVV10, dimers' binding on metals had a median error of 47% (0.09 eV; always guessing the measured median gives 34%), too strong in 6 of 14, with the right sign in 10 of 11 changes over 0.1 eV. Lone atoms' binding, nearly all on metals, had a median error of 26% (0.53 eV; always guessing the measured median gives 15%), too strong in 21 of 26, with the right sign in 48 of 62 changes over 0.1 eV. Whether the flat cluster of six is the lower gave the observed wetting in 50 of 59 pairs, and wrongly said 'wets' in 9 and 'does not wet' in 0, while guessing that metals alone are wetted gets 50. No nitride, silica or passivated face was among these. The search can miss a form's lowest cluster, and the slab, its mesh or a sheet's cell can be too small. A search of twice the effort from another seed, on 25 random pairs whose surface mostly stays intact, ended over 0.1 eV lower for 8 of 129 structures and as much higher for 1 (by at most 1.2 eV, or 11% of that one's binding against free atoms). It found 6 forms that the first hadn't, and missed 3. With a denser mesh (and a metal one layer thicker) or a wider sheet, the binding per atom of 12 clusters of four against free atoms moved by at most 0.09 eV (2%). Heaped less flat moved by at most 0.11 eV (10% of its mean size), but for one case whose new search missed the lowest heap, by 2.0 eV."], "members": [{"member": "Ag", "note": "In r²SCAN+rVV10 its lone adatom is another, from a wider search. Its own record lists doubts.", "PBEsol": 1.49, "r²SCAN+rVV10": 1.53, "RPBE": 1.0}, {"member": "Al", "note": "A reacted structure lies 2.2 eV lower in PBEsol. Its own record lists doubts.", "PBEsol": 0.52, "r²SCAN+rVV10": 0.33, "RPBE": 0.6}, {"member": "Au", "note": "In r²SCAN+rVV10 its lone adatom is another, from a wider search. Its own record lists doubts.", "PBEsol": 1.51, "r²SCAN+rVV10": 1.54, "RPBE": 0.94}, {"member": "Co", "note": "A reacted structure lies 1.8 eV lower in PBEsol. Its own record lists doubts.", "PBEsol": 1.88, "r²SCAN+rVV10": 1.92, "RPBE": 1.91}, {"member": "Cu", "note": "A reacted structure lies 0.7 eV lower in PBEsol. Its own record lists doubts.", "PBEsol": 1.68, "r²SCAN+rVV10": 1.69, "RPBE": 1.58}, {"member": "Mg", "note": "A reacted structure lies 1.5 eV lower in PBEsol. Its own record lists doubts.", "PBEsol": 0.27, "r²SCAN+rVV10": 0.13, "RPBE": 0.49}, {"member": "Mo", "note": "A reacted structure lies 4.9 eV lower in PBEsol. Its own record lists doubts.", "PBEsol": 2.46, "r²SCAN+rVV10": 2.57, "RPBE": 2.51}, {"member": "Nb", "note": "A reacted structure lies 6.7 eV lower in PBEsol. Its own record lists doubts.", "PBEsol": 1.91, "r²SCAN+rVV10": 1.85, "RPBE": 1.95}, {"member": "Ni", "note": "A reacted structure lies 0.9 eV lower in PBEsol. Its own record lists doubts.", "PBEsol": 1.89, "r²SCAN+rVV10": 1.88, "RPBE": 1.91}, {"member": "Pd", "note": "Its own record lists doubts.", "PBEsol": 2.08, "r²SCAN+rVV10": 2.07, "RPBE": 1.55}, {"member": "Pt", "note": "A reacted structure lies 2.5 eV lower in PBEsol. Its own record lists doubts.", "PBEsol": 2.55, "r²SCAN+rVV10": 2.54, "RPBE": 2.19}, {"member": "Re", "note": "A reacted structure lies 4.3 eV lower in PBEsol. Its own record lists doubts.", "PBEsol": 3.48, "r²SCAN+rVV10": 3.55, "RPBE": 3.33}, {"member": "Rh", "note": "A reacted structure lies 2.1 eV lower in PBEsol. Its own record lists doubts.", "PBEsol": 2.91, "r²SCAN+rVV10": 2.8, "RPBE": 2.41}, {"member": "Ru", "note": "A reacted structure lies 2.7 eV lower in PBEsol. Its own record lists doubts.", "PBEsol": 3.22, "r²SCAN+rVV10": 3.14, "RPBE": 2.94}, {"member": "W", "note": "Its flat form's atoms differ in height by 1.6 Å, so that form isn't a level layer. A reacted structure lies 6.6 eV lower in PBEsol. Its own record lists doubts.", "PBEsol": 2.98, "r²SCAN+rVV10": 3.11, "RPBE": 3.05}, {"member": "Zn", "note": "Its own record lists doubts.", "PBEsol": 1.06, "r²SCAN+rVV10": 1.06, "RPBE": 0.62}], "agreement": {"margin": 0.04, "r²SCAN+rVV10 against PBEsol": {"on_each_member's_sign": {"agree": 16, "disagree": 0}, "on_each_pair's_order": {"agree": 114, "disagree": 0, "too_close_to_tell": 6}, "mean_difference": -0.0113, "mean_absolute_difference_as_percent_of_the_mean_size": 3.3, "mean_absolute_difference_in_changes_between_members_as_percent_of_their_mean_size": 9.4}, "RPBE against PBEsol": {"on_each_member's_sign": {"agree": 16, "disagree": 0}, "on_each_pair's_order": {"agree": 108, "disagree": 6, "too_close_to_tell": 6}, "mean_difference": -0.182, "mean_absolute_difference_as_percent_of_the_mean_size": 12.3, "mean_absolute_difference_in_changes_between_members_as_percent_of_their_mean_size": 28.8}}}]}